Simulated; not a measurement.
{"property": "ideal shear strength", "host": "BaTiO3", "host_structure": "tetragonal perovskite", "load": "shear on (0 1 0) along [1 0 0]", "series": ["Ideal strengths of tetragonal perovskite BaTiO3", "The ideal strength of tetragonal perovskite crystals in shear on (0 1 0) along [1 0 0]"], "definition": "The crystal's (0 1 0) planes, whose normal is z, are sheared evenly towards [1 0 0], which is x, with its atoms and the other five stresses relaxed. The ideal strength is the first peak of the true stress against the engineering strain, along a path that keeps the cell's periodicity and the symmetry that the load leaves. It is an upper bound for a crystal with no defects, and real ones usually fail far below it.", "method": "r²SCAN, PBEsol and RPBE each relaxed the crystal and followed its own path, in VASP 6.6.1 (a patched build), in a cell of 5 atoms with 256 k-points and Gaussian smearing of 0.07 eV. All values are from plane waves to 600 eV and the PAW datasets Ba_sv_GW, Ti_sv_GW and O_GW_new. Stresses were corrected for the basis's Pulay stress. An optimiser of ours relaxed whatever the load's symmetry leaves free, until what was left should change the stress by about 1% or 0.02 GPa, though a point, even the peak, can be some 6% high where the crystal is about to give way. The highest point was then nudged, within that symmetry, and relaxed again more tightly. A fall of under 2% or 0.03 GPa isn't counted as a peak. The peak is the highest calculated point, so its strain can be off by half a step, and its stress can be about 2% low. HSE06 is a single point at r²SCAN's peak, on 54 k-points. Its stress is the slope of its energy along that path, with r²SCAN's change to the finer mesh added, so it only estimates its own peak. The runs had no spin. Gaps are those on the k-mesh. There is no spin–orbit coupling, zero-point motion or temperature.", "known_errors": "On the cases calculated so far, the main method missed its check against published measurements, most of them taken from abstracts or at second hand: a crystal's lowest limit in shear differed from the stress at an indenter's first pop-in by 38% (1.9 GPa) at the median of 22 crystals, and was the higher in 12, and the order was right in 83% of the pairs whose measurements differ by over 30%. In a sample of cases, a finer k-mesh with less smearing moved most peaks by under 1%, but several metals' by up to 7%. Where a curve pauses, the mesh can also decide whether that pause counts as the first peak, and so change the value severalfold. Single points in a second code, our DFT code, on the same structures gave most peak stresses within 2%, and all over 1 GPa within 6%. Where PBEsol's peak was estimated in the same way as HSE06's, as a test, it missed that functional's own by 1% at the median, but by over 10% in a few cases.", "doubts": ["Some of these results are doubtful; see the notes after them."], "peak_stress_GPa": {"r2SCAN": 25.8, "PBEsol": 26.7, "RPBE": 16.4, "HSE06": 24.5}, "agreement": "The methods span 10.3 GPa, or 44% of their mean size.", "strain_at_the_peak_percent": {"r2SCAN": 22.8, "PBEsol": 24.5, "RPBE": 24.5}, "how_the_path_ends": {"r2SCAN": "The stress falls steeply or the crystal gives way between the peak and a strain of 23.2%.", "PBEsol and RPBE": "The stress passes through a smooth peak."}, "earlier_instability": "Whether a distortion that the path forbids sets in earlier wasn't tested.", "unstrained_crystal": {"space_group": "P4mm (99)", "conventional_cell_to_which_the_indices_refer": {"r2SCAN": {"a_ang": 3.971, "c_ang": 4.118}, "PBEsol": {"a_ang": 3.956, "c_ang": 4.046}, "RPBE": {"a_ang": 3.987, "c_ang": 4.439}}, "structure_r2SCAN": {"cell_ang": [[3.971, 0.0, 0.0], [0.0, 0.0, 3.971], [0.0, -4.118, 0.0]], "atoms_ang": ["Ba 0.000 -0.001 0.000", "Ti 1.986 -1.984 1.986", "O 1.986 -0.166 1.986", "O 1.986 -2.153 0.000", "O 0.000 -2.153 1.986"]}}, "path_r2SCAN": {"columns": ["strain_percent", "stress_GPa", "energy_meV_per_atom", "volume_change_percent", "strain_along_z_percent", "the_Ba–O_bond_that_stretches_most_ang", "gap_eV"], "rows": ["0.0 | 0.0 | 0.0 | 0.0 | 0.0 | 2.813 | 2.22", "1.4 | 1.82 | 1.0 | 0.0 | 0.0 | 2.833 | 2.22", "3.5 | 4.55 | 6.5 | 0.0 | 0.1 | 2.863 | 2.19", "7.0 | 9.11 | 25.9 | 0.2 | 0.3 | 2.915 | 2.1", "10.5 | 13.6 | 58.3 | 0.4 | 0.8 | 2.969 | 1.95", "14.0 | 18.1 | 103.6 | 0.8 | 1.5 | 3.025 | 1.76", "17.5 | 22.1 | 162.0 | 1.5 | 2.7 | 3.083 | 1.55", "21.0 | 25.3 | 232.8 | 2.7 | 4.5 | 3.143 | 1.34", "22.8 | 25.8 | 275.6 | 4.7 | 5.2 | 3.167 | 1.3", "23.2 | 19.1 | 310.1 | 11.6 | 1.6 | 3.126 | 1.74"]}, "path_PBEsol_strain_percent_and_stress_GPa": "0.0 0.0; 1.4 1.74; 3.5 4.35; 7.0 8.71; 10.5 13.1; 14.0 17.4; 17.5 21.4; 21.0 24.8; 24.5 26.7; 25.4 26.5; 25.8 17.8; 26.2 17.8; 28.0 17.4", "path_RPBE_strain_percent_and_stress_GPa": "0.0 0.0; 1.4 1.46; 3.5 3.66; 7.0 7.24; 8.8 8.92; 10.5 10.4; 14.0 12.5; 15.8 13.6; 17.5 14.6; 21.0 15.9; 24.5 16.4; 28.0 16.2; 31.5 15.8", "at_the_highest_stress_r2SCAN": {"space_group": "P2 (3)", "stresses_xx_yy_zz_yz_xz_xy_GPa_tension_positive": [0.0, 0.03, 0.0, 0.0, 25.8, 0.0], "bonds_in_the_cell_with_their_lengths_unstrained_and_here_ang": ["2 Ba–O: 2.81 to 3.17", "2 Ti–O: 1.99 to 2.14", "2 Ba–O: 2.79 to 2.81", "2 Ba–O: 2.79 to 2.78", "1 Ti–O: 1.82 to 1.77", "2 Ti–O: 1.99 to 1.93", "2 Ba–O: 2.81 to 2.57"], "structure": {"cell_ang": [[3.807, 0.0, 0.0], [0.903, 0.0, 4.18], [0.0, -4.272, 0.0]], "atoms_ang": ["Ba 0.000 0.088 0.000", "Ti 2.355 -2.023 2.090", "O 2.355 -0.250 2.090", "O 1.903 -2.159 0.000", "O 0.452 -2.356 2.090"]}}, "gaps_there_on_HSE06's_mesh_eV": {"HSE06": 2.3, "r2SCAN": 1.28}, "notes_on_the_results": {"doubts": ["In r²SCAN this structure is unstable, or nearly so, even with no load: its lowest phonon is 3.83i THz at Γ, and its stiffness's least eigenvalue 73 GPa. So the values are those of a crystal that may distort only as far as its cell and symmetry allow."]}, "run_times": ["r²SCAN relaxation of the crystal, in VASP (5 atoms): 278 s on 16 vCPUs (AMD EPYC).", "r²SCAN relaxations along the path, in VASP, 2 runs (5 atoms): 503 to 1,397 s each on 16 vCPUs (AMD EPYC).", "HSE06 single point at the peak, in VASP (5 atoms): 461 s on 32 vCPUs (AMD EPYC).", "r²SCAN single point at the peak, in VASP (5 atoms): 21 s on 16 vCPUs (AMD EPYC).", "r²SCAN phonons and stiffness of the unstrained crystal, in VASP (20 atoms): 760 s on 32 vCPUs (Intel Xeon).", "PBEsol relaxation of the crystal, in VASP (5 atoms): 70 s on 16 vCPUs (AMD EPYC).", "PBEsol relaxations along the path, in VASP, 2 runs (5 atoms): 70 to 1,293 s each on 16 vCPUs (AMD EPYC).", "RPBE relaxation of the crystal, in VASP (5 atoms): 125 s on 16 vCPUs (Intel Xeon).", "RPBE relaxations along the path, in VASP (5 atoms): 947 s on 16 vCPUs (AMD EPYC)."]}